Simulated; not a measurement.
{"formula": "LuPt2Be", "space_group": "Cmcm", "property": "orbital make-up of the electronic states", "method": {"name": "r²SCAN, with Löwdin's projections of the states", "program": "our DFT code", "known_error": "In our tests on 61 crystals, our DFT code and VASP agreed within 0.05 eV on a centre and 1 point on a share nine times in ten, but another choice of orbitals often changes a share by 10 to 60% of itself, and typically moves a centre by 0.1 eV, or by 0.3 for an early metal's d and 0.7 for a metal's p."}, "notes": ["Our DFT code projects the states on free atoms' orbitals, made orthogonal by Löwdin's method, and our own script averages over energy, so counts and shares are approximate.", "A shell's centre is the mean energy of the middle 80% of its filled states, over all its element's atoms, and its marks are the means around their 10% and 90% points. Its count includes its share of the bonds, so a formally empty shell has one too.", "Energies are from the Fermi level, and states are counted down to −12 eV, or −17 for Lu 5d. A shell may have gaps between its marks, so its centre is a mean and needn't be a level. Weight in a distant band can pull a mark far out, and the centre too.", "Densities of states are of both spins, and are converged to about 5%, except beside narrow peaks and in dips. Those at the Fermi level are averaged over about 0.1 eV, so beside a steep edge they take in its tail.", "The d shell of Lu is wide enough to take in part of the neighbours' states, so its weight in the filled states and at the Fermi level can be too high.", "r²SCAN puts Lu's filled 4f levels too high, so their centre is too shallow.", "These states are calculated without spin–orbit coupling, which would split Lu 4f and Pt 5d."], "caution": "Some of these results are doubtful; see the notes after them.", "structure": {"cell": {"a": 3.804, "b": 17.102, "c": 4.03}, "sites": [["Lu", "4c", 0, 0.1048, 0.25], ["Pt", "4c", 0, 0.4497, 0.25], ["Pt", "4c", 0, 0.7487, 0.25], ["Be", "4c", 0, 0.3203, 0.25]], "relaxed_in": "r²SCAN", "starting_structure": "a guess, made by putting other elements into another crystal's structure, and relaxing or resizing it with learned potentials"}, "values": {"filled_shells": {"Lu 5d": {"electrons_per_atom": 1.9, "centre_eV": -3.41, "lower_mark_eV": -6.2, "upper_mark_eV": -0.5}, "Lu 4f": {"electrons_per_atom": 14.0, "centre_eV": -5.14, "lower_mark_eV": -5.2, "upper_mark_eV": -5.0}, "Pt 5d": {"electrons_per_atom": 8.9, "centre_eV": -3.78, "lower_mark_eV": -5.8, "upper_mark_eV": -2.0}}, "states_at_the_fermi_level_per_eV_per_atom": 0.29, "mean_states_per_eV_per_atom_in_ranges_from_the_fermi_level": {"−1.5 to 0 eV": 0.28, "−0.3 to 0 eV": 0.33, "0 to 0.3 eV": 0.32, "0 to 1.5 eV": 0.42}, "shares_at_the_fermi_level_percent": {"Lu 5d": 31, "Pt 5d": 23, "the rest": 46}, "states_at_the_fermi_level_per_eV_per_atom_of_its_element": {"Lu 5d": 0.36, "Lu 4f": 0.002, "Pt 5d": 0.13}}, "ground_state": {"method": "r²SCAN", "program": "our DFT code", "energy_above_hull_meV_per_atom": 0, "magnetic_order": "none"}, "notes_on_the_results": {"notes": ["Within 1.5 eV of the Fermi level the density of states, per eV and atom and averaged over about 0.1 eV, is highest (0.65) at +1.45 eV. Within 1.5 eV of the Fermi level it is lowest (0.22) at −1.40 eV.", "The rest of the states lies in shells that aren't named, such as most elements' outer s, or in no orbital, as between the atoms. At the Fermi level it is so large that the named shells are a poor description. Most metals' empty p shells aren't projected on, so their neighbours' counts and shares take in part of that weight."]}, "run_times": {"this_property": ["Our DFT code, r²SCAN single point with density of states (8 atoms, 900 k-points, 5,184-point k-mesh for the density of states): 70 s on 16 vCPUs (Intel Xeon)."]}}